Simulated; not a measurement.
{"material": "P6₃/mmc V₂AlC(0001) on Fm-3m PbS(100)", "family": "metals on semiconductors and insulators", "design": {"substrate": "PbS", "film": "V2AlC", "fit": 1}, "method": "One abrupt interface between two stoichiometric slabs in vacuum, at 0 K, with the film strained to the substrate. Indices are on the axes of each space group's standard setting. Each crystal was relaxed beforehand in r²SCAN+rVV10 in VASP. The learned potential PET-MAD ranked its faces and endings, and with D3 chose the arrangement, and but for magnetic metals and some other magnets set the film's thinning and inner displacements and each slab's far face, which DFT holds as they are. r²SCAN+rVV10 in our DFT code (PAW, 480 eV, dipole correction) relaxed up to 6 Å on each side of the interface, and the same atoms of each slab alone, for up to three pairs of endings. The values are those of the pair with the highest work of separation less the cost of its two cuts, which is the potential's less what the bare slabs gain in DFT. Band edges are those of the unstrained bulk crystals in HSE06, plus any spin–orbit shift, lined up by the atoms' potentials in each slab's middle, and followed to the interface along any field there. The spin–orbit shifts of PbS are HSE06's own, on that build. They're how far the whole zone's edges move, against the mean potential, when the coupling is turned on.", "check_against_measurements": {"summary": "The barriers were compared with published measurements on 249 pairs, whatever face was measured and with a pair's two barriers related by its measured gap, and were 0.45 eV off for electrons and 0.53 for holes (root mean square), with the largest misses on wide gaps. Their differences between two substrates under one metal beat predicting none, though for electrons only narrowly without the gaps of over 5 eV, but those between two metals on one substrate didn't: they were 0.44 eV off against 0.38, though 70% of those measured at 0.2 eV or more had the right sign. The works were compared with those of 62 pairs, mostly from liquid drops on ceramics or glass and then raised by 28% (the median by which the solid metals' calculated surface energies exceed their liquids' measured surface tensions), and were 0.76 J/m² too high on average, most of all on nitrides, SiC and diamond, and their differences were worse than predicting none (1.04 against 0.54 J/m²). The dipole is unchecked. Where two metals' barriers were calculated to differ by 0.65 eV or more, the measured difference was typically a third of that, so a ranking of metals is the calculation's, and may not hold in real contacts. The 25 electron barriers that were calculated at 0.6 eV or less, with 1.5 eV or more for holes, were 0.5 eV too low on average. About a fifth of the library was added after this comparison: most of its magnets, ordered alloys and semimetals, every crystal of over 24 atoms, and those with Pr, Nd or a noble gas. Eleven electron barriers with those metals, seven of them Cr's, were then 0.77 eV off, or 0.43 without Cr on BN, which was 2.2 eV too low. Three more were stopped unfinished.", "properties": {"electron barrier": {"bar": "missed, with an error in a change of substrate of 0.63 eV, against a bar of 0.40 and 1.31 for predicting no change", "least_change_taken_as_resolved": "0.65 eV"}, "hole barrier": {"bar": "missed, with an error in a change of substrate of 0.80 eV, against a bar of 0.40 and 1.71 for predicting no change", "least_change_taken_as_resolved": "0.8 eV"}}, "failed": {"a barrier's change between two metals on one substrate": "an error of 0.44 eV, against a bar of 0.40 and 0.38 for predicting no change", "work of separation": "an error in a change of 1.04 J/m², against a bar of 0.45 and 0.54 for predicting no change"}}, "known_limit": "Against measurements of liquid metals on crystals with a gap, this method's works of separation did worse than predicting no change. They are those of ideal, clean faces, and can be many times the measured ones, above all on diamond, SiC and nitrides. Our DFT code often warns that a k-mesh, which is shifted off Γ, lacks the crystal's symmetry. For 107 bulk crystals with that warning, the HSE06 gaps were within 0.1 eV of VASP's. Its effect on the slabs is untested.", "warnings": ["Nothing tests how far the two crystals would react in time, or whether this interface could be grown. Other faces, endings or oxygen contents can give very different values."], "caution": "Some of these results are doubtful; see the notes after them.", "substrate": {"formula": "PbS", "space_group": "Fm-3m", "lattice_lengths_A": [5.944, 5.944, 5.944], "face": "(100)", "cells_in_the_ending": 1, "outer_planes_before_relaxing": "PbS, PbS at 3.0 Å", "on_the_relaxed_bare_face": "each element's outermost atom lies at a depth of 0.0 Å for Pb and 0.0 Å for S", "hse06_gap_eV": 0.3, "r2scan_rvv10_gap_without_spin_orbit_coupling_eV": 0.59, "spin_orbit_coupling_included": true, "bare_ionisation_energy_eV": 4.4, "bare_electron_affinity_eV": 4.1}, "film": {"formula": "V2AlC", "space_group": "P6_3/mmc", "lattice_lengths_A": [2.88, 2.88, 13.097], "face": "(0001)", "cells_in_the_ending": 1, "outer_planes_before_relaxing": "V, C at 1.1 Å, V at 2.3 Å", "on_the_relaxed_bare_face": "each element's outermost atom lies at a depth of 0.0 Å for V, 1.0 Å for C and 4.3 Å for Al", "note": "The lattice lengths are the unstrained crystal's, and the bare levels the strained film's.", "bare_work_function_eV": 4.85}, "fit": "12 cells of V₂AlC(0001) on 5 of PbS(100), with [11-20] along [001], in 88.3 Å² and 176 atoms; the film is strained by +3.2% and −0.7% in the plane and −0.8% along its normal", "values": {"electron_barrier_eV": 0.15, "hole_barrier_eV": 0.15, "work_of_separation_J_per_m2": 3.1, "shortest_distance_across_A": 2.28, "interface_dipole_eV": 0.59}, "standard_errors": {"electron_barrier_eV": 0.2, "hole_barrier_eV": 0.2, "interface_dipole_eV": 0.2}, "definitions": {"electron_barrier_eV": "The substrate's conduction edge less the Fermi level.", "hole_barrier_eV": "The Fermi level less the substrate's valence edge.", "work_of_separation_J_per_m2": "The energy to part the interface into two relaxed slabs, with the film still strained.", "shortest_distance_across_A": "The shortest distance between an atom of the substrate and one of the film.", "interface_dipole_eV": "How far joining raises the film's levels against the substrate's, from where a common vacuum level puts them.", "standard_errors": "Rough allowances for tied endings, a field in a slab, charge in r²SCAN's bands or a semimetal's gap on the k-mesh. They aren't statistical, and leave out the method's own error."}, "search": ["the learned potential PET-MAD, with D3's dispersion, relaxed 32 placings of 2 pairs of endings, and has a work of separation of 3.50 J/m² for this one", "PbS ends, before relaxing and in one cell of its face, in PbS, PbS at 3.0 Å", "V₂AlC ends, before relaxing and in one cell of its face, in V, C at 1.1 Å, V at 2.3 Å"], "other_endings": [], "bonding": "shortest distance across 2.28 Å (V–S, the film's atom first); contacts within 1.17 times their covalent radii and 0.7 Å of both atoms' shortest: V–S 17.0 per nm² at 2.28–2.48 Å, V–Pb 12.5 per nm² at 2.90–3.12 Å", "structure": {"cell_A": [[4.203, 4.203, 0.0], [-12.61, 8.407, 0.0], [0.0, 0.0, 48.0]], "symbols": "Pb S Pb S Pb S Pb S Pb S Pb S Pb S Pb S Pb S Pb S Pb S Pb S Pb S Pb S Pb S Pb S Pb S Pb S Pb S Pb S Pb S Pb S Pb S Pb S Pb S Pb S Pb S Pb S Pb S Pb S Pb S Pb S Pb S Pb S Pb S Pb S Pb S Pb S Pb S Pb S Al V C V Al V C V Al V C V Al V C V Al V C V Al V C V Al V C V Al V C V Al V C V Al V C V Al V C V Al V C V Al V C V Al V C V Al V C V Al V C V Al V C V Al V C V Al V C V Al V C V Al V C V Al V C V Al V C V Al V C V", "substrate_atoms": 80, "positions_from_the_learned_potential_A": [[-6.3, 10.51, 6.83], [-8.4, 8.41, 6.88], [-8.4, 8.4, 9.65], [-6.3, 10.51, 9.61], [-6.3, 10.51, 12.76], [-8.41, 8.41, 12.76], [-8.41, 8.41, 15.73], [-6.3, 10.51, 15.73], [-6.3, 10.51, 18.71], [-8.41, 8.41, 18.71], [-8.41, 8.41, 21.68], [-6.3, 10.51, 21.68], [-6.28, 10.51, 24.58], [-8.44, 8.44, 24.52], [-9.3, 10.41, 27.83], [-11.47, 8.45, 28.53], [-2.1, 6.31, 6.83], [-4.2, 4.21, 6.88], [-4.2, 4.2, 9.65], [-2.1, 6.3, 9.61], [-2.1, 6.3, 12.76], [-4.2, 4.2, 12.76], [-4.2, 4.2, 15.73], [-2.1, 6.3, 15.73], [-2.1, 6.3, 18.71], [-4.2, 4.2, 18.71], [-4.2, 4.2, 21.68], [-2.1, 6.3, 21.68], [-2.06, 6.34, 24.56], [-4.28, 4.2, 24.51], [-4.99, 6.1, 27.71], [-2.82, 8.01, 28.53], [-6.3, 6.31, 6.83], [-4.2, 8.41, 6.88], [-4.2, 8.4, 9.65], [-6.3, 6.3, 9.61], [-6.3, 6.3, 12.76], [-4.2, 8.41, 12.76], [-4.2, 8.41, 15.73], [-6.3, 6.3, 15.73], [-6.3, 6.3, 18.71], [-4.2, 8.41, 18.71], [-4.2, 8.41, 21.68], [-6.3, 6.3, 21.68], [-6.34, 6.28, 24.56], [-4.21, 8.48, 24.5], [-6.11, 9.34, 27.84], [-7.87, 6.82, 28.59], [-10.5, 10.51, 6.83], [0.01, 0.01, 6.88], [-8.4, 12.61, 9.65], [-10.5, 10.51, 9.61], [2.1, 2.1, 12.76], [0.0, 0.0, 12.76], [0.0, 0.0, 15.73], [2.1, 2.1, 15.73], [2.1, 2.1, 18.71], [0.0, 0.0, 18.71], [0.0, 0.0, 21.68], [-10.51, 10.51, 21.68], [-10.46, 10.54, 24.6], [4.11, 4.18, 24.52], [-1.03, 2.05, 27.77], [1.01, 4.27, 28.53], [-2.1, 2.1, 6.83], [0.01, 4.21, 6.88], [0.0, 4.2, 9.65], [-2.1, 2.1, 9.61], [-2.1, 2.1, 12.76], [0.0, 4.2, 12.76], [0.0, 4.2, 15.73], [-2.1, 2.1, 15.73], [-2.1, 2.1, 18.71], [0.0, 4.2, 18.71], [0.0, 4.2, 21.68], [-2.1, 2.1, 21.68], [-2.12, 2.08, 24.56], [-0.02, 4.25, 24.5], [-1.92, 5.14, 27.72], [-4.02, 3.09, 28.51], [-2.71, 8.0, 41.17], [-6.44, 5.42, 38.98], [-3.87, 9.15, 37.87], [-2.7, 7.98, 36.75], [-6.43, 5.39, 34.61], [-2.69, 7.98, 32.44], [-3.89, 9.17, 31.38], [-6.55, 5.46, 30.19], [-4.81, 5.89, 41.17], [-4.34, 7.52, 38.98], [-5.97, 7.05, 37.87], [-4.8, 5.88, 36.75], [-4.32, 7.5, 34.61], [-4.82, 5.87, 32.41], [-6.0, 7.06, 31.34], [-4.34, 7.56, 30.25], [-4.11, 3.09, 41.17], [-3.64, 4.72, 38.98], [-5.27, 4.25, 37.87], [-4.1, 3.07, 36.75], [-3.62, 4.69, 34.61], [-4.1, 3.07, 32.41], [-5.29, 4.27, 31.3], [-3.66, 4.68, 30.22], [0.79, 4.49, 41.17], [1.26, 6.12, 38.98], [-0.37, 5.65, 37.87], [0.8, 4.47, 36.75], [1.28, 6.1, 34.61], [0.8, 4.49, 32.47], [-0.36, 5.64, 31.29], [1.27, 6.07, 30.2], [-2.01, 5.19, 41.17], [-1.54, 6.82, 38.98], [-3.17, 6.35, 37.87], [-2.0, 5.18, 36.75], [-1.52, 6.8, 34.61], [-2.0, 5.19, 32.39], [-3.18, 6.36, 31.29], [-1.53, 6.87, 30.18], [-1.31, 2.39, 41.17], [-0.84, 4.02, 38.98], [-2.47, 3.55, 37.87], [-1.3, 2.37, 36.75], [-0.82, 3.99, 34.61], [-1.32, 2.39, 32.44], [-2.46, 3.55, 31.29], [-0.76, 3.99, 30.21], [3.59, 3.79, 41.17], [-0.14, 1.21, 38.98], [2.43, 4.95, 37.87], [3.6, 3.77, 36.75], [-0.12, 1.19, 34.61], [3.6, 3.77, 32.51], [2.46, 4.93, 31.37], [-0.08, 1.14, 30.31], [1.49, 1.69, 41.17], [1.96, 3.31, 38.98], [0.33, 2.85, 37.87], [1.5, 1.67, 36.75], [1.98, 3.29, 34.61], [1.5, 1.69, 32.52], [0.34, 2.83, 31.37], [1.98, 3.3, 30.33], [-10.42, 7.29, 41.17], [-9.95, 8.92, 38.98], [-11.58, 8.45, 37.87], [-10.41, 7.28, 36.75], [-9.93, 8.9, 34.61], [-10.41, 7.27, 32.53], [-11.58, 8.44, 31.49], [-10.02, 8.93, 30.34], [-5.51, 8.7, 41.17], [-5.04, 10.32, 38.98], [-6.67, 9.85, 37.87], [-5.5, 8.68, 36.75], [-5.03, 10.3, 34.61], [-5.51, 8.67, 32.48], [-6.69, 9.86, 31.42], [-5.05, 10.37, 30.36], [-8.32, 9.4, 41.17], [-7.85, 11.02, 38.98], [-9.48, 10.55, 37.87], [-8.31, 9.38, 36.75], [-7.83, 11.0, 34.61], [-8.3, 9.38, 32.51], [-9.45, 10.54, 31.42], [-7.81, 11.05, 30.27], [-7.62, 6.59, 41.17], [-7.14, 8.22, 38.98], [-8.78, 7.75, 37.87], [-7.6, 6.58, 36.75], [-7.13, 8.2, 34.61], [-7.59, 6.57, 32.5], [-8.8, 7.77, 31.44], [-7.2, 8.22, 30.33]], "relaxed_positions_A": [[-6.3, 10.51, 6.83], [-8.4, 8.41, 6.88], [-8.4, 8.4, 9.65], [-6.3, 10.51, 9.61], [-6.3, 10.51, 12.76], [-8.41, 8.41, 12.76], [-8.41, 8.41, 15.73], [-6.3, 10.51, 15.73], [-6.3, 10.51, 18.71], [-8.41, 8.41, 18.71], [-8.41, 8.41, 21.68], [-6.3, 10.51, 21.68], [-6.35, 10.54, 24.54], [-8.4, 8.41, 24.54], [-9.3, 10.39, 27.82], [-11.5, 8.47, 28.52], [-2.1, 6.31, 6.83], [-4.2, 4.21, 6.88], [-4.2, 4.2, 9.65], [-2.1, 6.3, 9.61], [-2.1, 6.3, 12.76], [-4.2, 4.2, 12.76], [-4.2, 4.2, 15.73], [-2.1, 6.3, 15.73], [-2.1, 6.3, 18.71], [-4.2, 4.2, 18.71], [-4.2, 4.2, 21.68], [-2.1, 6.3, 21.68], [-2.12, 6.38, 24.52], [-4.21, 4.2, 24.53], [-4.99, 6.1, 27.69], [-2.79, 8.01, 28.52], [-6.3, 6.31, 6.83], [-4.2, 8.41, 6.88], [-4.2, 8.4, 9.65], [-6.3, 6.3, 9.61], [-6.3, 6.3, 12.76], [-4.2, 8.41, 12.76], [-4.2, 8.41, 15.73], [-6.3, 6.3, 15.73], [-6.3, 6.3, 18.71], [-4.2, 8.41, 18.71], [-4.2, 8.41, 21.68], [-6.3, 6.3, 21.68], [-6.39, 6.33, 24.52], [-4.2, 8.42, 24.52], [-6.08, 9.33, 27.83], [-7.84, 6.8, 28.56], [-10.5, 10.51, 6.83], [0.01, 0.01, 6.88], [-8.4, 12.61, 9.65], [-10.5, 10.51, 9.61], [2.1, 2.1, 12.76], [0.0, 0.0, 12.76], [0.0, 0.0, 15.73], [2.1, 2.1, 15.73], [2.1, 2.1, 18.71], [0.0, 0.0, 18.71], [0.0, 0.0, 21.68], [-10.51, 10.51, 21.68], [-10.53, 10.55, 24.54], [4.16, 4.17, 24.53], [-1.03, 2.07, 27.75], [1.03, 4.26, 28.5], [-2.1, 2.1, 6.83], [0.01, 4.21, 6.88], [0.0, 4.2, 9.65], [-2.1, 2.1, 9.61], [-2.1, 2.1, 12.76], [0.0, 4.2, 12.76], [0.0, 4.2, 15.73], [-2.1, 2.1, 15.73], [-2.1, 2.1, 18.71], [0.0, 4.2, 18.71], [0.0, 4.2, 21.68], [-2.1, 2.1, 21.68], [-2.18, 2.11, 24.5], [0.0, 4.2, 24.53], [-1.93, 5.14, 27.71], [-4.01, 3.07, 28.49], [-2.69, 7.99, 41.15], [-6.42, 5.41, 38.96], [-3.85, 9.14, 37.85], [-2.68, 7.97, 36.73], [-6.4, 5.39, 34.6], [-2.67, 7.97, 32.41], [-3.88, 9.17, 31.35], [-6.53, 5.45, 30.18], [-4.79, 5.89, 41.15], [-4.32, 7.51, 38.96], [-5.95, 7.04, 37.85], [-4.78, 5.87, 36.73], [-4.3, 7.49, 34.6], [-4.8, 5.87, 32.38], [-5.98, 7.07, 31.31], [-4.33, 7.55, 30.23], [-4.09, 3.08, 41.15], [-3.62, 4.71, 38.96], [-5.25, 4.24, 37.85], [-4.08, 3.07, 36.73], [-3.6, 4.69, 34.6], [-4.09, 3.05, 32.41], [-5.27, 4.25, 31.28], [-3.64, 4.66, 30.19], [0.82, 4.48, 41.15], [1.29, 6.11, 38.96], [-0.35, 5.64, 37.85], [0.83, 4.47, 36.73], [1.3, 6.09, 34.6], [0.82, 4.48, 32.46], [-0.34, 5.63, 31.28], [1.28, 6.07, 30.18], [-1.99, 5.18, 41.15], [-1.52, 6.81, 38.96], [-3.15, 6.34, 37.85], [-1.98, 5.17, 36.73], [-1.5, 6.79, 34.6], [-1.98, 5.19, 32.37], [-3.18, 6.34, 31.28], [-1.53, 6.87, 30.15], [-1.29, 2.38, 41.15], [-0.82, 4.01, 38.96], [-2.45, 3.54, 37.85], [-1.28, 2.36, 36.73], [-0.8, 3.98, 34.6], [-1.31, 2.38, 32.42], [-2.44, 3.54, 31.28], [-0.74, 3.99, 30.19], [3.62, 3.78, 41.15], [-0.12, 1.2, 38.96], [2.46, 4.94, 37.85], [3.63, 3.77, 36.73], [-0.1, 1.18, 34.6], [3.61, 3.76, 32.5], [2.47, 4.92, 31.35], [-0.07, 1.15, 30.32], [1.52, 1.68, 41.15], [1.99, 3.31, 38.96], [0.36, 2.84, 37.85], [1.53, 1.66, 36.73], [2.0, 3.28, 34.6], [1.52, 1.69, 32.52], [0.36, 2.83, 31.36], [2.0, 3.28, 30.32], [-10.39, 7.29, 41.15], [-9.92, 8.91, 38.96], [-11.55, 8.44, 37.85], [-10.38, 7.27, 36.73], [-9.91, 8.89, 34.6], [-10.39, 7.26, 32.51], [-11.56, 8.44, 31.48], [-10.01, 8.95, 30.32], [-5.49, 8.69, 41.15], [-5.02, 10.31, 38.96], [-6.65, 9.84, 37.85], [-5.48, 8.67, 36.73], [-5.0, 10.29, 34.6], [-5.49, 8.67, 32.45], [-6.68, 9.86, 31.38], [-5.05, 10.37, 30.33], [-8.29, 9.39, 41.15], [-7.82, 11.01, 38.96], [-9.45, 10.54, 37.85], [-8.28, 9.37, 36.73], [-7.8, 10.99, 34.6], [-8.28, 9.38, 32.48], [-9.44, 10.54, 31.41], [-7.82, 11.06, 30.25], [-7.59, 6.59, 41.15], [-7.12, 8.21, 38.96], [-8.75, 7.74, 37.85], [-7.58, 6.57, 36.73], [-7.1, 8.19, 34.6], [-7.58, 6.57, 32.47], [-8.79, 7.77, 31.4], [-7.2, 8.24, 30.27]], "largest_force_eV_per_A": 0.029}, "notes_on_the_results": {"warnings": ["Spin–orbit coupling may close or invert PbS's gap, so its edges may be out by a few tenths of an eV.", "The Fermi level has reached r²SCAN's own valence band, whose carriers hold it back, so the barriers are less sure. The edges are read just behind the relaxed atoms.", "The joined cell has rearranged, moving an atom of S in PbS by 2.6 Å, and another search could end elsewhere.", "The comparison with measurements had no search of the whole zone, and took every spin–orbit shift from r²SCAN, so it doesn't test how the edges of PbS are found here."]}, "run_times": ["structure search with the learned potential PET-MAD and D3 (176 atoms): 308 s on 16 vCPUs (AMD EPYC).", "r²SCAN+rVV10 potentials and edges of a bulk crystal in our DFT code (2 atoms): 5 s on 16 vCPUs (AMD EPYC).", "HSE06 band edges of a bulk crystal in our DFT code (2 atoms): 8 s on 16 vCPUs (AMD EPYC).", "r²SCAN+rVV10 relaxation of a slab in our DFT code, 3 runs (80 to 176 atoms): 32 to 572 s each on 16 vCPUs (AMD EPYC).", "r²SCAN+rVV10 single point of a slab in our DFT code, 3 runs (80 to 176 atoms): 50 to 354 s each on 16 vCPUs (AMD EPYC).", "HSE06 band edges of PbS, at listed points and over the zone, in our DFT code (2 atoms): 9 s on 16 vCPUs (AMD EPYC).", "HSE06 band edges of PbS over the zone, without and with spin–orbit coupling, each started from r²SCAN, in our DFT code (2 atoms): 54 s on 16 vCPUs (Intel Xeon)."]}